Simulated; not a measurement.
{"formula": "MnPd5Au2", "space_group": "Pbam", "property": "magnetic ground state among collinear orders", "method": {"name": "r²SCAN", "program": "dft", "known_error": "On metals of V to Ni other than oxides and halides in our tests, it told rightly whether a magnet has a net moment or is an antiferromagnet in 82 of 96, made strong magnets' net moments 14% too large on average, and gave moments to 13 of 22 that have no magnetic order. Its competing phases and elements may have used any of our builds. Put on one zero, their energies agreed within 0.13 meV per atom in nine of ten, but about one magnetic run in fifty ended in another state."}, "notes": ["The moments are spins alone, and a site's is that within a sphere whose radius is about 0.4 of its atom's shortest bond.", "A label such as Pd1 counts that element's sites, in the structure's order.", "The values with spin–orbit coupling rest on a further run, with no atom moved and the spins started along c. All the others leave it out.", "Plain r²SCAN's moments in the antiferromagnetic metals that we tested were about right where the measured ones are large, but 1 to 2 μB too high where those are about 2 μB or less. Plain r²SCAN also gives moments, small or large, to many metals that have no magnetic order."], "caution": "Some of these results are doubtful; see the notes after them.", "values": {"magnetic_order": "antiferromagnetic", "kind_of_order_is_decided_in_this_method": true, "net_moment_μB_per_formula_unit": 0.0, "site_moments_μB": {"Mn": [4.26, -4.26], "Pd1": [0.13, -0.13], "Pd2": [0.06, -0.06], "Pd3": [0.09, -0.09]}, "with_spin_orbit": {"sizes_of_spin_moments_μB": {"Mn": 4.25}}, "without_it_on_the_same_k_points": {"sizes_of_spin_moments_μB": {"Mn": 4.26}}, "list_of_orders": [{"order": "the ground state's order (spins opposed in none of the Mn–Mn pairs at 3.98 Å, none at 5.58 Å and all at 6.25 Å)", "energy_meV_per_magnetic_atom": -15.2}, {"order": "spins opposed in none of the Mn–Mn pairs at 3.98 Å, none at 5.58 Å and half at 6.25 Å", "energy_meV_per_magnetic_atom": -4.7}, {"order": "parallel spins", "energy_meV_per_magnetic_atom": 0}, {"order": "spins opposed in all of the Mn–Mn pairs at 3.98 Å, all at 5.58 Å and half at 6.25 Å", "energy_meV_per_magnetic_atom": 0.8}]}, "structure": {"cell": {"a": 5.584, "b": 11.154, "c": 3.987}, "sites": [["Mn", "2a", 0, 0, 0], ["Pd", "2c", 0, 0.5, 0], ["Pd", "4g", 0.006, 0.2471, 0], ["Pd", "4h", 0.2421, 0.8778, 0.5], ["Au", "4h", 0.2443, 0.6257, 0.5]], "relaxed_in": "r²SCAN", "starting_structure": "a guess, made by putting other elements into another crystal's structure, and relaxing or resizing it with learned potentials"}, "ground_state": {"method": "r²SCAN", "program": "dft", "energy_above_hull_meV_per_atom": 0}, "notes_on_the_results": {"notes": ["By their coarse meshes of k-points, the list's energies can be several meV off.", "Spins are parallel out to 5.58 Å, and opposed in all of the Mn–Mn pairs at 6.24 Å and in none at 6.86 Å. The spins form alternating (010) layers, 5.6 Å apart.", "This is the lowest state found from eight collinear starts. The list's distances and energies, per Mn, are from rougher runs with fewer k-points, on the structure relaxed from parallel spins. With the two compared states relaxed and with the full k-points, this state lies 12.0 meV per Mn below parallel spins. The list leaves out further states, from +1.0 up."]}}